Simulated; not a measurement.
{"formula": "LiNb3O8", "space_group": "C2/c", "property": "elastic stiffness", "method": {"name": "r²SCAN, from the stresses under strains of about 1% with the atoms relaxed, at 0 K", "program": "dft", "known_error": "In our tests of r²SCAN on semiconductors and insulators without moments, the bulk modulus was typically 6% from the measured one (167 crystals), and the shear modulus 4%, mostly too high (57)."}, "notes": ["The constants are the independent ones, in Voigt's notation, with x along a and y in the plane of a and b.", "The first three moduli are a polycrystal's, as Hill's means of Reuss's and Voigt's bounds, and they give the sound speeds and the Debye temperature. The hydrostatic bulk modulus is a single crystal's, in the limit of zero pressure. The minimum conductivity is Cahill's estimate of what vibrations alone would carry in the same solid fully disordered, at high temperature, and isn't the crystal's.", "An elastically stable crystal can still have unstable vibrations.", "The remaining notes are on the crystal's structure and ground state.", "In a wide-gap oxide of Ti, V, Nb, Ta, Mo or W, the gap in r²SCAN is typically 0 to 15% below the measured edge of absorption, by our tests."], "structure": {"cell": {"a": 9.47, "b": 11.601, "c": 5.021, "beta": 90.96}, "sites": [["Li", "4e", 0, 0.1607, 0.25], ["Nb", "4e", 0, 0.6622, 0.25], ["Nb", "8f", 0.237, 0.0908, 0.7494], ["O", "8f", 0.1154, 0.197, 0.6016], ["O", "8f", 0.1182, 0.3202, 0.074], ["O", "8f", 0.1311, 0.4363, 0.5779], ["O", "8f", 0.1469, 0.0493, 0.0656]], "relaxed_in": "r²SCAN", "starting_structure": "a guess, made by putting other elements into another crystal's structure, and relaxing or resizing it with learned potentials"}, "values": {"bulk_modulus_GPa": 106, "shear_modulus_GPa": 58.9, "young_modulus_GPa": 149, "poisson_ratio": 0.27, "elastically_stable": true, "elastic_constants_GPa": {"C11": 187, "C12": 69.6, "C13": 78.1, "C22": 165, "C23": 57.8, "C33": 207, "C44": 59.2, "C55": 71.7, "C66": 52.2, "C15": 11.6, "C25": 10.8, "C35": 12.0, "C46": 13.6}, "density_g_per_cm3": 4.98, "hydrostatic_bulk_modulus_GPa": 105, "bulk_modulus_bounds_GPa": [105, 108], "shear_modulus_bounds_GPa": [57.5, 60.2], "universal_anisotropy_index": 0.27, "bulk_over_shear_modulus": 1.81, "young_moduli_along_x_y_z_GPa": [142, 134, 168], "linear_compressibilities_along_x_y_z_per_TPa": [2.81, 4.01, 2.73], "longitudinal_sound_speed_km_per_s": 6.09, "transverse_sound_speed_km_per_s": 3.44, "mean_sound_speed_km_per_s": 3.82, "debye_temperature_K": 504, "minimum_lattice_thermal_conductivity_W_per_m_K": 1.4}, "ground_state": {"method": "r²SCAN", "program": "dft", "energy_above_hull_meV_per_atom": 0, "magnetic_order": "none"}, "run_times": {"this_property": ["r²SCAN relaxation in a fixed cell for the elastic constants, 9 runs (24 atoms, 72 k-points): from 12 s (3 steps) to 36 s (9 steps) on 16 vCPUs (AMD EPYC), summing to 3.8 min."]}}